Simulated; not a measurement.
{"material": "I4₁/a SrZnF₄(001) on Pnma MoO₃(100)", "family": "junctions of semiconductors and insulators", "design": {"substrate": "MoO3", "film": "SrZnF4", "fit": 1}, "method": "One abrupt interface between two stoichiometric slabs in vacuum, at 0 K, with the film strained to the substrate. Indices are on the axes of each space group's standard setting. Each crystal was relaxed beforehand in r²SCAN+rVV10 in VASP. The learned potential PET-MAD ranked its faces and endings, and with D3 chose the arrangement, and but for magnetic metals and some other magnets set the film's thinning and inner displacements and each slab's far face, which DFT holds as they are. r²SCAN+rVV10 in our DFT code (PAW, 480 eV, dipole correction) relaxed up to 6 Å on each side of the interface, and the same atoms of each slab alone, for up to three pairs of endings. The values are those of the pair with the highest work of separation less the cost of its two cuts, which is the potential's less what the bare slabs gain in DFT. Band edges are those of the unstrained bulk crystals in HSE06, plus any spin–orbit shift from r²SCAN in VASP, lined up by the atoms' potentials in each slab's middle, and followed to the interface along any field there.", "check_against_measurements": {"summary": "The valence offsets were compared with published measurements on 103 pairs, whatever face was measured, and the conduction offsets on 40, many of them derived from measured gaps. They were 0.91 and 0.93 eV off (root mean square). Half of the valence offsets were within 0.38 eV, but 19 missed by over 1 eV, and the worst by 3.9 eV. Sorted afterwards, those with a face that is said to be made neutral by a partly filled plane, or with a warning of a field, did no better than predicting no change, and those with a gap of over 6 eV were about 1.2 eV off. The work and the dipole are unchecked. About a fifth of the library was added after this comparison: most of its magnets, ordered alloys and semimetals, every crystal of over 24 atoms, and those with Pr, Nd or a noble gas.", "properties": {"valence offset": {"bar": "missed, with a mean error in a change of 0.92 eV, against a bar of 0.35 and 1.76 for predicting no change", "least_change_taken_as_resolved": "0.95 eV"}, "conduction offset": {"bar": "missed, with a mean error in a change of 0.70 eV, against a bar of 0.35 and 1.42 for predicting no change", "least_change_taken_as_resolved": "0.95 eV"}}}, "known_limit": "Our DFT code often warns that a k-mesh, which is shifted off Γ, lacks the crystal's symmetry. For 107 bulk crystals with that warning, the HSE06 gaps were within 0.1 eV of VASP's. Its effect on the slabs is untested.", "warnings": ["Nothing tests how far the two crystals would react in time, or whether this interface could be grown. Other faces, endings or oxygen contents can give very different values."], "substrate": {"formula": "MoO3", "space_group": "Pnma", "lattice_lengths_A": [13.616, 3.687, 3.901], "face": "(100)", "cells_in_the_ending": 1, "outer_planes_before_relaxing": "O, MoO at 1.8 Å, O at 2.2 Å", "on_the_relaxed_bare_face": "each element's outermost atom lies at a depth of 0.0 Å for O and 1.7 Å for Mo", "hse06_gap_eV": 3.2, "r2scan_rvv10_gap_without_spin_orbit_coupling_eV": 2.25, "spin_orbit_coupling_included": true, "bare_ionisation_energy_eV": 9.57, "bare_electron_affinity_eV": 6.37}, "film": {"formula": "SrZnF4", "space_group": "I4_1/a", "lattice_lengths_A": [5.427, 5.427, 11.55], "face": "(001)", "cells_in_the_ending": 1, "outer_planes_before_relaxing": "F₂, SrZn at 1.0 Å, F₂ at 2.0 Å, F₂ at 2.9 Å", "on_the_relaxed_bare_face": "each element's outermost atom lies at a depth of 0.0 Å for F, 1.0 Å for Sr and 1.1 Å for Zn", "note": "The lattice lengths are the unstrained crystal's, and the bare levels the strained film's.", "hse06_gap_eV": 7.66, "r2scan_rvv10_gap_without_spin_orbit_coupling_eV": 5.89, "spin_orbit_coupling_included": true, "bare_ionisation_energy_eV": 10.19, "bare_electron_affinity_eV": 2.53}, "fit": "1 cell of SrZnF₄(001) on 2 of MoO₃(100), with [010] along [011], in 28.8 Å² and 90 atoms; the film is strained by +1.7% and −3.9% in the plane and +0.9% along its normal", "values": {"valence_offset_eV": -0.34, "conduction_offset_eV": 4.11, "work_of_separation_J_per_m2": 0.54, "shortest_distance_across_A": 2.69, "interface_dipole_eV": 0.27, "alignment": "straddling (type I), with the lower conduction edge in MoO₃ and the higher valence edge in MoO₃"}, "standard_errors": {}, "definitions": {"valence_offset_eV": "The film's valence edge less the substrate's.", "conduction_offset_eV": "The film's conduction edge less the substrate's.", "work_of_separation_J_per_m2": "The energy to part the interface into two relaxed slabs, with the film still strained.", "shortest_distance_across_A": "The shortest distance between an atom of the substrate and one of the film.", "interface_dipole_eV": "How far joining raises the film's levels against the substrate's, from where a common vacuum level puts them."}, "search": ["the learned potential PET-MAD, with D3's dispersion, relaxed 32 placings, and has a work of separation of 0.44 J/m² for this one", "MoO₃ ends, before relaxing and in one cell of its face, in O, MoO at 1.8 Å, O at 2.2 Å", "SrZnF₄ ends, before relaxing and in one cell of its face, in F₂, SrZn at 1.0 Å, F₂ at 2.0 Å, F₂ at 2.9 Å"], "other_endings": [], "bonding": "shortest distance across 2.69 Å (Sr–O, the film's atom first); contacts within 1.17 times their covalent radii and 0.7 Å of both atoms' shortest: Sr–O 7.0 per nm² at 2.69–2.72 Å", "structure": {"cell_A": [[3.687, 3.901, 0.0], [-3.687, 3.901, 0.0], [0.0, 0.0, 53.76]], "symbols": "O Mo O O O O Mo O O Mo O O O O Mo O O Mo O O O O Mo O O Mo O O O O Mo O O Mo O O O O Mo O O Mo O O O O Mo O F F Sr Zn F F F F Sr Zn F F F F Sr Zn F F F F Sr Zn F F F F Sr Zn F F F F Sr Zn F F F F Sr Zn F F", "substrate_atoms": 48, "positions_from_the_learned_potential_A": [[-2.77, 4.01, 6.7], [-2.77, 4.18, 8.36], [0.92, 2.02, 8.58], [-0.93, 3.89, 8.9], [0.92, 3.9, 10.74], [-0.93, 5.78, 11.04], [2.76, 3.61, 11.26], [2.77, 3.77, 12.93], [0.92, 1.82, 13.52], [0.92, 1.65, 15.19], [0.92, 3.82, 15.41], [-0.92, 5.85, 15.72], [0.92, 1.95, 17.54], [-0.92, 3.98, 17.85], [-0.92, 6.15, 18.07], [-0.92, 5.99, 19.74], [-2.77, 4.04, 20.33], [-2.77, 4.2, 21.99], [0.95, 2.02, 22.23], [-0.94, 3.86, 22.56], [0.92, 3.9, 24.34], [-0.92, 5.78, 24.62], [2.74, 3.59, 24.94], [2.61, 3.63, 26.61], [0.92, 4.01, 6.7], [0.92, 4.18, 8.36], [0.92, 5.92, 8.58], [2.76, 3.89, 8.9], [-2.77, 3.9, 10.74], [-0.93, 1.88, 11.04], [-0.92, 3.61, 11.26], [-0.92, 3.77, 12.93], [0.92, 5.72, 13.52], [0.92, 5.55, 15.19], [-2.77, 3.82, 15.41], [-0.92, 1.95, 15.72], [0.92, 5.85, 17.54], [2.77, 3.98, 17.85], [-0.92, 2.25, 18.07], [-0.92, 2.08, 19.74], [0.92, 4.04, 20.33], [0.92, 4.18, 22.0], [0.89, 5.91, 22.24], [2.78, 3.93, 22.54], [-2.77, 3.89, 24.51], [-0.92, 1.87, 24.82], [-0.91, 3.61, 24.94], [-0.79, 3.91, 26.58], [-1.07, 3.96, 47.06], [2.97, 3.44, 47.06], [-0.89, 1.75, 46.09], [-0.89, 5.65, 46.23], [1.26, 2.12, 45.13], [0.65, 5.28, 45.13], [-1.23, 3.29, 44.16], [3.14, 4.1, 44.16], [0.95, 3.7, 43.22], [-2.73, 3.7, 43.04], [1.22, 1.48, 42.14], [0.69, 5.92, 42.14], [2.55, 3.98, 41.31], [-0.64, 3.42, 41.3], [-0.89, 5.65, 40.24], [-0.89, 1.75, 40.38], [1.29, 6.0, 39.25], [0.62, 1.41, 39.25], [2.47, 3.36, 38.37], [-0.56, 4.05, 38.37], [-2.73, 3.7, 37.38], [0.96, 3.7, 37.24], [1.2, 5.37, 36.31], [0.71, 2.03, 36.31], [-1.13, 3.98, 35.48], [3.05, 3.42, 35.48], [-0.89, 1.75, 34.42], [-0.89, 5.65, 34.55], [1.29, 2.1, 33.42], [0.62, 5.31, 33.42], [-1.23, 3.34, 32.56], [3.13, 4.09, 32.52], [0.94, 3.71, 31.52], [-2.72, 3.7, 31.39], [1.18, 1.49, 30.52], [0.53, 5.94, 30.56], [2.45, 4.03, 29.57], [-0.78, 3.4, 29.68], [-0.96, 5.65, 28.61], [-0.96, 1.78, 28.57], [1.14, 5.96, 27.59], [0.62, 1.67, 27.57]], "relaxed_positions_A": [[-2.77, 4.01, 6.7], [-2.77, 4.18, 8.36], [0.92, 2.02, 8.58], [-0.93, 3.89, 8.9], [0.92, 3.9, 10.74], [-0.93, 5.78, 11.04], [2.76, 3.61, 11.26], [2.77, 3.77, 12.93], [0.92, 1.82, 13.52], [0.92, 1.65, 15.19], [0.92, 3.82, 15.41], [-0.92, 5.85, 15.72], [0.92, 1.95, 17.54], [-0.92, 3.98, 17.85], [-0.92, 6.15, 18.07], [-0.92, 5.99, 19.74], [-2.77, 4.04, 20.33], [-2.76, 4.2, 21.99], [0.95, 2.03, 22.21], [-0.93, 3.87, 22.53], [0.92, 3.9, 24.33], [-0.92, 5.78, 24.56], [2.76, 3.59, 24.89], [2.71, 3.62, 26.55], [0.92, 4.01, 6.7], [0.92, 4.18, 8.36], [0.92, 5.92, 8.58], [2.76, 3.89, 8.9], [-2.77, 3.9, 10.74], [-0.93, 1.88, 11.04], [-0.92, 3.61, 11.26], [-0.92, 3.77, 12.93], [0.92, 5.72, 13.52], [0.92, 5.55, 15.19], [-2.77, 3.82, 15.41], [-0.92, 1.95, 15.72], [0.92, 5.85, 17.54], [2.77, 3.98, 17.85], [-0.92, 2.25, 18.07], [-0.92, 2.08, 19.74], [0.92, 4.04, 20.33], [0.92, 4.2, 22.0], [0.89, 5.93, 22.22], [2.76, 3.94, 22.52], [-2.77, 3.91, 24.36], [-0.92, 1.87, 24.76], [-0.92, 3.61, 24.88], [-0.88, 3.92, 26.52], [-1.1, 3.98, 46.97], [2.93, 3.46, 46.97], [-0.92, 1.77, 46.0], [-0.92, 5.67, 46.15], [1.23, 2.14, 45.04], [0.62, 5.29, 45.05], [-1.26, 3.31, 44.07], [3.11, 4.12, 44.07], [0.92, 3.72, 43.13], [-2.76, 3.72, 42.95], [1.19, 1.5, 42.06], [0.66, 5.94, 42.06], [2.52, 4.0, 41.22], [-0.67, 3.44, 41.22], [-0.92, 5.67, 40.16], [-0.92, 1.77, 40.29], [1.26, 6.02, 39.16], [0.59, 1.42, 39.16], [2.44, 3.37, 38.28], [-0.59, 4.07, 38.28], [-2.76, 3.72, 37.29], [0.93, 3.72, 37.15], [1.17, 5.39, 36.23], [0.68, 2.05, 36.22], [-1.16, 4.0, 35.39], [3.02, 3.44, 35.39], [-0.92, 1.77, 34.33], [-0.92, 5.67, 34.47], [1.26, 2.12, 33.34], [0.59, 5.33, 33.34], [-1.25, 3.36, 32.45], [3.1, 4.1, 32.44], [0.92, 3.72, 31.46], [-2.76, 3.73, 31.33], [1.15, 1.5, 30.42], [0.61, 5.95, 30.45], [2.5, 4.02, 29.53], [-0.75, 3.44, 29.57], [-0.94, 5.68, 28.56], [-0.93, 1.79, 28.58], [1.19, 5.83, 27.5], [0.63, 1.74, 27.49]], "largest_force_eV_per_A": 0.071}, "run_times": ["structure search with the learned potential PET-MAD and D3 (90 atoms): 326 s on 16 vCPUs (AMD EPYC).", "r²SCAN+rVV10 potentials and edges of a bulk crystal in our DFT code, 2 runs (12 to 16 atoms): 6 to 11 s each on 16 vCPUs (AMD EPYC, Intel Xeon).", "HSE06 band edges of a bulk crystal in our DFT code, 2 runs (12 to 16 atoms): 13 to 19 s each on 16 vCPUs (AMD EPYC, Intel Xeon).", "r²SCAN+rVV10 relaxation of a slab in our DFT code, 3 runs (42 to 90 atoms): 20 to 323 s each on 16 vCPUs (AMD EPYC).", "r²SCAN+rVV10 single point of a slab in our DFT code, 3 runs (42 to 90 atoms): 19 to 45 s each on 16 vCPUs (AMD EPYC, Intel Xeon)."]}